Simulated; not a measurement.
{"material": "F-43m AlAs(110) on I4/mmm Sr₄P₂O(001)", "family": "junctions of semiconductors and insulators", "design": {"substrate": "Sr4P2O", "film": "AlAs", "fit": 1}, "method": "One abrupt interface between two stoichiometric slabs in vacuum, at 0 K, with the film strained to the substrate. Indices are on the axes of each space group's standard setting. Each crystal was relaxed beforehand in r²SCAN+rVV10 in VASP. The learned potential PET-MAD ranked its faces and endings, and with D3 chose the arrangement, and but for magnetic metals and some other magnets set the film's thinning and inner displacements and each slab's far face, which DFT holds as they are. r²SCAN+rVV10 in our DFT code (PAW, 480 eV, dipole correction) relaxed up to 6 Å on each side of the interface, and the same atoms of each slab alone, for up to three pairs of endings. The values are those of the pair with the highest work of separation less the cost of its two cuts, which is the potential's less what the bare slabs gain in DFT. Band edges are those of the unstrained bulk crystals in HSE06, plus any spin–orbit shift from r²SCAN in VASP, lined up by the atoms' potentials in each slab's middle, and followed to the interface along any field there.", "check_against_measurements": {"summary": "The valence offsets were compared with published measurements on 103 pairs, whatever face was measured, and the conduction offsets on 40, many of them derived from measured gaps. They were 0.91 and 0.93 eV off (root mean square). Half of the valence offsets were within 0.38 eV, but 19 missed by over 1 eV, and the worst by 3.9 eV. Sorted afterwards, those with a face that is said to be made neutral by a partly filled plane, or with a warning of a field, did no better than predicting no change, and those with a gap of over 6 eV were about 1.2 eV off. The work and the dipole are unchecked. About a fifth of the library was added after this comparison: most of its magnets, ordered alloys and semimetals, every crystal of over 24 atoms, and those with Pr, Nd or a noble gas.", "properties": {"valence offset": {"bar": "missed, with a mean error in a change of 0.92 eV, against a bar of 0.35 and 1.76 for predicting no change", "least_change_taken_as_resolved": "0.95 eV"}, "conduction offset": {"bar": "missed, with a mean error in a change of 0.70 eV, against a bar of 0.35 and 1.42 for predicting no change", "least_change_taken_as_resolved": "0.95 eV"}}}, "known_limit": "Our DFT code often warns that a k-mesh, which is shifted off Γ, lacks the crystal's symmetry. For 107 bulk crystals with that warning, the HSE06 gaps were within 0.1 eV of VASP's. Its effect on the slabs is untested.", "warnings": ["Nothing tests how far the two crystals would react in time, or whether this interface could be grown. Other faces, endings or oxygen contents can give very different values."], "caution": "Some of these results are doubtful; see the notes after them.", "substrate": {"formula": "Sr4P2O", "space_group": "I4/mmm", "lattice_lengths_A": [4.796, 4.796, 15.947], "face": "(001)", "cells_in_the_ending": 1, "outer_planes_before_relaxing": "Sr, P at 0.6 Å, Sr₂O at 2.8 Å", "on_the_relaxed_bare_face": "each element's outermost atom lies at a depth of 0.0 Å for Sr, 0.6 Å for P and 2.6 Å for O", "hse06_gap_eV": 1.91, "r2scan_rvv10_gap_without_spin_orbit_coupling_eV": 1.52, "spin_orbit_coupling_included": true, "bare_ionisation_energy_eV": 3.77, "bare_electron_affinity_eV": 1.86}, "film": {"formula": "AlAs", "space_group": "F-43m", "lattice_lengths_A": [5.667, 5.667, 5.667], "face": "(110)", "cells_in_the_ending": 1, "outer_planes_before_relaxing": "AlAs, AlAs at 2.0 Å", "on_the_relaxed_bare_face": "each element's outermost atom lies at a depth of 0.0 Å for As and 0.7 Å for Al", "note": "The lattice lengths are the unstrained crystal's, and the bare levels the strained film's.", "hse06_gap_eV": 1.98, "r2scan_rvv10_gap_without_spin_orbit_coupling_eV": 1.76, "spin_orbit_coupling_included": true, "bare_ionisation_energy_eV": 5.77, "bare_electron_affinity_eV": 3.79}, "fit": "6 cells of AlAs(110) on 6 of Sr₄P₂O(001), with [1-1-1] along [010], in 138.0 Å² and 234 atoms; the film is strained by +3.6% and −2.3% in the plane and −0.5% along its normal", "values": {"valence_offset_eV": -0.1, "conduction_offset_eV": -0.02, "work_of_separation_J_per_m2": 0.82, "shortest_distance_across_A": 2.22, "interface_dipole_eV": 1.91, "alignment": "between types I and II, as the two conduction edges are nearly level"}, "standard_errors": {}, "definitions": {"valence_offset_eV": "The film's valence edge less the substrate's.", "conduction_offset_eV": "The film's conduction edge less the substrate's.", "work_of_separation_J_per_m2": "The energy to part the interface into two relaxed slabs, with the film still strained.", "shortest_distance_across_A": "The shortest distance between an atom of the substrate and one of the film.", "interface_dipole_eV": "How far joining raises the film's levels against the substrate's, from where a common vacuum level puts them."}, "search": ["the learned potential PET-MAD, with D3's dispersion, relaxed 32 placings, and has a work of separation of 0.87 J/m² for this one", "Sr₄P₂O ends, before relaxing and in one cell of its face, in Sr, P at 0.6 Å, Sr₂O at 2.8 Å", "AlAs ends, before relaxing and in one cell of its face, in AlAs, AlAs at 2.0 Å"], "other_endings": [], "bonding": "shortest distance across 2.22 Å (Al–P, the film's atom first); contacts within 1.17 times their covalent radii and 0.7 Å of both atoms' shortest: Al–P 2.9 per nm² at 2.22–2.47 Å, As–Sr 8.7 per nm² at 2.91–3.60 Å, Al–Sr 1.4 per nm² at 3.36–3.64 Å", "structure": {"cell_A": [[9.592, 0.0, 0.0], [0.0, 14.388, 0.0], [0.0, 0.0, 53.76]], "symbols": "Sr P Sr Sr O P Sr Sr P Sr Sr O P Sr Sr P Sr Sr O P Sr Sr P Sr Sr O P Sr Sr P Sr Sr O P Sr Sr P Sr Sr O P Sr Sr P Sr Sr O P Sr Sr P Sr Sr O P Sr Sr P Sr Sr O P Sr Sr P Sr Sr O P Sr Sr P Sr Sr O P Sr Sr P Sr Sr O P Sr Sr P Sr Sr O P Sr Sr P Sr Sr O P Sr Sr P Sr Sr O P Sr Sr P Sr Sr O P Sr Sr P Sr Sr O P Sr Sr P Sr Sr O P Sr Al As Al As Al As Al As Al As Al As Al As Al As Al As Al As Al As Al As Al As Al As Al As Al As Al As Al As Al As Al As Al As Al As Al As Al As Al As Al As Al As Al As Al As Al As Al As Al As Al As Al As Al As Al As Al As Al As Al As Al As Al As Al As Al As Al As Al As Al As Al As Al As Al As Al As Al As Al As Al As Al As", "substrate_atoms": 126, "positions_from_the_learned_potential_A": [[0.0, 0.01, 6.91], [2.39, 2.39, 7.48], [2.4, 14.39, 9.62], [9.59, 2.4, 9.62], [9.59, 14.39, 9.5], [2.4, 2.4, 11.83], [0.0, 0.0, 12.47], [2.4, 2.4, 14.86], [4.8, 4.8, 15.49], [0.0, 2.4, 17.65], [2.4, 0.0, 17.65], [2.4, 2.4, 17.65], [0.0, 0.0, 19.8], [2.4, 2.4, 20.44], [0.0, 0.0, 22.83], [2.4, 2.4, 23.47], [2.36, 14.37, 25.89], [9.59, 2.39, 25.59], [9.52, 14.38, 25.71], [2.19, 2.57, 27.58], [5.37, 5.19, 28.86], [0.0, 4.81, 6.91], [2.39, 7.19, 7.48], [2.4, 4.8, 9.62], [9.59, 7.19, 9.62], [9.59, 4.79, 9.5], [2.4, 7.19, 11.83], [0.0, 4.8, 12.47], [2.4, 7.19, 14.86], [4.8, 9.59, 15.49], [0.0, 7.19, 17.65], [2.4, 4.8, 17.65], [2.4, 7.19, 17.65], [0.0, 4.8, 19.8], [2.4, 7.19, 20.44], [0.0, 4.8, 22.83], [2.4, 7.19, 23.47], [2.5, 4.86, 25.65], [9.5, 7.23, 25.46], [0.06, 4.85, 25.7], [3.1, 7.08, 28.0], [5.22, 9.36, 28.06], [0.0, 9.6, 6.91], [2.39, 11.98, 7.48], [2.4, 9.59, 9.62], [9.59, 11.99, 9.62], [9.59, 9.59, 9.5], [2.4, 11.99, 11.83], [0.0, 9.59, 12.47], [2.4, 11.99, 14.86], [4.8, 14.39, 15.49], [0.0, 11.99, 17.65], [2.4, 9.59, 17.65], [2.4, 11.99, 17.65], [0.0, 9.59, 19.8], [2.4, 11.99, 20.44], [0.0, 9.59, 22.83], [2.4, 11.99, 23.47], [2.38, 9.51, 25.82], [9.55, 11.98, 25.65], [0.04, 9.59, 25.38], [1.87, 11.83, 28.2], [4.87, 12.94, 29.64], [4.8, 0.01, 6.91], [7.19, 2.39, 7.48], [7.19, 14.39, 9.62], [4.79, 2.4, 9.62], [4.8, 14.39, 9.5], [7.19, 2.4, 11.83], [4.8, 0.0, 12.47], [7.19, 2.4, 14.86], [9.59, 4.8, 15.49], [4.8, 2.4, 17.65], [7.19, 0.0, 17.65], [7.19, 2.4, 17.65], [4.8, 0.0, 19.8], [7.19, 2.4, 20.44], [4.8, 0.0, 22.83], [7.19, 2.4, 23.47], [7.09, 14.37, 25.64], [4.77, 2.37, 25.86], [4.71, 0.02, 25.33], [7.34, 2.45, 27.95], [0.09, 5.05, 28.32], [4.8, 4.81, 6.91], [7.19, 7.19, 7.48], [7.19, 4.8, 9.62], [4.79, 7.19, 9.62], [4.8, 4.79, 9.5], [7.19, 7.19, 11.83], [4.8, 4.8, 12.47], [7.19, 7.19, 14.86], [9.59, 9.59, 15.49], [4.8, 7.19, 17.65], [7.19, 4.8, 17.65], [7.19, 7.19, 17.65], [4.8, 4.8, 19.8], [7.19, 7.19, 20.44], [4.8, 4.8, 22.83], [7.19, 7.19, 23.47], [7.23, 4.73, 25.63], [4.92, 7.14, 25.49], [4.87, 4.74, 25.36], [7.38, 7.3, 27.59], [9.16, 9.65, 28.72], [4.8, 9.6, 6.91], [7.19, 11.98, 7.48], [7.19, 9.59, 9.62], [4.79, 11.99, 9.62], [4.8, 9.59, 9.5], [7.19, 11.99, 11.83], [4.8, 9.59, 12.47], [7.19, 11.99, 14.86], [9.59, 14.39, 15.49], [4.8, 11.99, 17.65], [7.19, 9.59, 17.65], [7.19, 11.99, 17.65], [4.8, 9.59, 19.8], [7.19, 11.99, 20.44], [4.8, 9.59, 22.83], [7.19, 11.99, 23.47], [7.23, 9.65, 25.43], [4.76, 12.01, 25.51], [4.77, 9.57, 25.51], [7.0, 11.88, 27.5], [9.03, 14.28, 28.47], [6.81, 2.95, 46.16], [1.32, 0.29, 46.85], [0.67, 1.39, 44.75], [7.83, 1.37, 44.64], [7.06, 2.62, 42.65], [1.42, 0.2, 42.68], [0.67, 1.41, 40.67], [7.83, 1.38, 40.67], [7.07, 2.6, 38.68], [1.44, 0.18, 38.68], [0.67, 1.41, 36.68], [7.83, 1.38, 36.68], [7.08, 2.56, 34.61], [1.47, 0.19, 34.71], [0.65, 1.34, 32.72], [7.82, 1.34, 32.52], [7.07, 2.57, 30.39], [1.49, 0.21, 30.76], [6.81, 10.14, 46.16], [1.32, 7.48, 46.85], [0.67, 8.58, 44.75], [7.83, 8.56, 44.64], [7.06, 9.81, 42.65], [1.42, 7.4, 42.68], [0.67, 8.6, 40.67], [7.83, 8.58, 40.67], [7.07, 9.8, 38.68], [1.44, 7.38, 38.68], [0.67, 8.6, 36.68], [7.83, 8.58, 36.68], [7.03, 9.83, 34.79], [1.43, 7.37, 34.71], [0.62, 8.69, 32.8], [7.78, 8.54, 32.83], [6.78, 10.17, 31.41], [0.98, 7.51, 30.73], [0.41, 5.35, 46.16], [4.52, 2.69, 46.85], [3.87, 3.79, 44.75], [1.44, 3.76, 44.64], [0.67, 5.02, 42.65], [4.62, 2.6, 42.68], [3.87, 3.8, 40.67], [1.44, 3.78, 40.67], [0.67, 5.0, 38.68], [4.64, 2.58, 38.68], [3.87, 3.8, 36.68], [1.44, 3.78, 36.68], [0.64, 5.0, 34.75], [4.65, 2.59, 34.69], [3.93, 3.83, 32.7], [1.5, 3.7, 32.8], [0.32, 5.39, 31.65], [4.67, 2.75, 30.68], [0.41, 12.54, 46.16], [4.52, 9.88, 46.85], [3.87, 10.98, 44.75], [1.44, 10.96, 44.64], [0.67, 12.21, 42.65], [4.62, 9.8, 42.68], [3.87, 11.0, 40.67], [1.44, 10.97, 40.67], [0.67, 12.2, 38.68], [4.64, 9.77, 38.68], [3.87, 11.0, 36.68], [1.44, 10.97, 36.68], [0.7, 12.22, 34.7], [4.61, 9.72, 34.76], [3.88, 11.08, 32.89], [1.46, 11.01, 32.67], [1.1, 12.22, 30.51], [4.47, 9.92, 30.8], [3.61, 7.74, 46.16], [7.72, 5.09, 46.85], [7.07, 6.18, 44.75], [4.63, 6.16, 44.64], [3.86, 7.41, 42.65], [7.82, 5.0, 42.68], [7.07, 6.2, 40.67], [4.64, 6.18, 40.67], [3.87, 7.4, 38.68], [7.83, 4.98, 38.68], [7.07, 6.2, 36.68], [4.64, 6.18, 36.68], [3.87, 7.37, 34.64], [7.78, 4.98, 34.66], [6.91, 6.19, 32.68], [4.48, 6.26, 32.45], [3.36, 7.59, 30.42], [7.78, 4.93, 30.76], [3.61, 0.55, 46.16], [7.72, 12.28, 46.85], [7.07, 13.38, 44.75], [4.63, 13.36, 44.64], [3.86, 0.22, 42.65], [7.82, 12.19, 42.68], [7.07, 13.4, 40.67], [4.64, 13.37, 40.67], [3.87, 0.21, 38.68], [7.83, 12.17, 38.68], [7.07, 13.4, 36.68], [4.64, 13.37, 36.68], [3.92, 0.18, 34.63], [7.87, 12.15, 34.76], [7.13, 13.33, 32.76], [4.7, 13.36, 32.64], [2.79, 1.83, 29.6], [8.0, 12.16, 30.74]], "relaxed_positions_A": [[0.0, 0.01, 6.91], [2.39, 2.39, 7.48], [2.4, 14.39, 9.62], [9.59, 2.4, 9.62], [9.59, 14.39, 9.5], [2.4, 2.4, 11.83], [0.0, 0.0, 12.47], [2.4, 2.4, 14.86], [4.8, 4.8, 15.49], [0.0, 2.4, 17.65], [2.4, 0.0, 17.65], [2.4, 2.4, 17.65], [0.0, 0.0, 19.8], [2.4, 2.4, 20.44], [0.0, 0.0, 22.83], [2.4, 2.4, 23.47], [2.37, 14.35, 25.8], [9.58, 2.39, 25.56], [9.53, 14.38, 25.68], [2.19, 2.52, 27.59], [5.38, 5.19, 28.82], [0.0, 4.81, 6.91], [2.39, 7.19, 7.48], [2.4, 4.8, 9.62], [9.59, 7.19, 9.62], [9.59, 4.79, 9.5], [2.4, 7.19, 11.83], [0.0, 4.8, 12.47], [2.4, 7.19, 14.86], [4.8, 9.59, 15.49], [0.0, 7.19, 17.65], [2.4, 4.8, 17.65], [2.4, 7.19, 17.65], [0.0, 4.8, 19.8], [2.4, 7.19, 20.44], [0.0, 4.8, 22.83], [2.4, 7.19, 23.47], [2.49, 4.85, 25.65], [9.52, 7.22, 25.45], [0.06, 4.84, 25.69], [3.1, 7.12, 28.03], [5.2, 9.38, 28.05], [0.0, 9.6, 6.91], [2.39, 11.98, 7.48], [2.4, 9.59, 9.62], [9.59, 11.99, 9.62], [9.59, 9.59, 9.5], [2.4, 11.99, 11.83], [0.0, 9.59, 12.47], [2.4, 11.99, 14.86], [4.8, 14.39, 15.49], [0.0, 11.99, 17.65], [2.4, 9.59, 17.65], [2.4, 11.99, 17.65], [0.0, 9.59, 19.8], [2.4, 11.99, 20.44], [0.0, 9.59, 22.83], [2.4, 11.99, 23.47], [2.38, 9.56, 25.81], [9.52, 11.98, 25.65], [0.04, 9.59, 25.39], [1.85, 11.84, 28.24], [4.85, 12.93, 29.64], [4.8, 0.01, 6.91], [7.19, 2.39, 7.48], [7.19, 14.39, 9.62], [4.79, 2.4, 9.62], [4.8, 14.39, 9.5], [7.19, 2.4, 11.83], [4.8, 0.0, 12.47], [7.19, 2.4, 14.86], [9.59, 4.8, 15.49], [4.8, 2.4, 17.65], [7.19, 0.0, 17.65], [7.19, 2.4, 17.65], [4.8, 0.0, 19.8], [7.19, 2.4, 20.44], [4.8, 0.0, 22.83], [7.19, 2.4, 23.47], [7.1, 14.36, 25.64], [4.78, 2.37, 25.81], [4.72, 0.02, 25.31], [7.35, 2.48, 27.98], [0.04, 5.01, 28.31], [4.8, 4.81, 6.91], [7.19, 7.19, 7.48], [7.19, 4.8, 9.62], [4.79, 7.19, 9.62], [4.8, 4.79, 9.5], [7.19, 7.19, 11.83], [4.8, 4.8, 12.47], [7.19, 7.19, 14.86], [9.59, 9.59, 15.49], [4.8, 7.19, 17.65], [7.19, 4.8, 17.65], [7.19, 7.19, 17.65], [4.8, 4.8, 19.8], [7.19, 7.19, 20.44], [4.8, 4.8, 22.83], [7.19, 7.19, 23.47], [7.22, 4.76, 25.59], [4.9, 7.15, 25.48], [4.86, 4.75, 25.36], [7.36, 7.29, 27.57], [9.17, 9.63, 28.68], [4.8, 9.6, 6.91], [7.19, 11.98, 7.48], [7.19, 9.59, 9.62], [4.79, 11.99, 9.62], [4.8, 9.59, 9.5], [7.19, 11.99, 11.83], [4.8, 9.59, 12.47], [7.19, 11.99, 14.86], [9.59, 14.39, 15.49], [4.8, 11.99, 17.65], [7.19, 9.59, 17.65], [7.19, 11.99, 17.65], [4.8, 9.59, 19.8], [7.19, 11.99, 20.44], [4.8, 9.59, 22.83], [7.19, 11.99, 23.47], [7.23, 9.63, 25.41], [4.81, 12.01, 25.46], [4.77, 9.58, 25.5], [7.01, 11.87, 27.48], [9.12, 14.33, 28.45], [6.81, 2.95, 46.21], [1.33, 0.29, 46.9], [0.67, 1.39, 44.79], [7.83, 1.36, 44.69], [7.06, 2.62, 42.69], [1.42, 0.2, 42.73], [0.67, 1.4, 40.72], [7.83, 1.38, 40.72], [7.07, 2.6, 38.73], [1.44, 0.18, 38.73], [0.67, 1.4, 36.73], [7.83, 1.38, 36.73], [7.08, 2.56, 34.65], [1.47, 0.18, 34.75], [0.65, 1.33, 32.74], [7.81, 1.35, 32.55], [7.05, 2.59, 30.42], [1.56, 0.19, 30.82], [6.81, 10.14, 46.21], [1.33, 7.48, 46.9], [0.67, 8.58, 44.79], [7.83, 8.56, 44.69], [7.06, 9.81, 42.69], [1.42, 7.4, 42.73], [0.67, 8.6, 40.72], [7.83, 8.57, 40.72], [7.07, 9.8, 38.73], [1.44, 7.37, 38.73], [0.67, 8.6, 36.73], [7.83, 8.57, 36.73], [7.03, 9.83, 34.82], [1.43, 7.37, 34.75], [0.63, 8.68, 32.83], [7.79, 8.55, 32.85], [6.81, 10.17, 31.4], [0.98, 7.51, 30.73], [0.41, 5.34, 46.21], [4.52, 2.69, 46.9], [3.87, 3.78, 44.79], [1.44, 3.76, 44.69], [0.67, 5.01, 42.69], [4.62, 2.6, 42.73], [3.87, 3.8, 40.72], [1.44, 3.78, 40.72], [0.67, 5.0, 38.73], [4.64, 2.58, 38.73], [3.87, 3.8, 36.73], [1.44, 3.78, 36.73], [0.64, 5.0, 34.79], [4.65, 2.59, 34.73], [3.93, 3.84, 32.74], [1.49, 3.7, 32.83], [0.34, 5.39, 31.64], [4.65, 2.78, 30.71], [0.41, 12.54, 46.21], [4.52, 9.88, 46.9], [3.87, 10.98, 44.79], [1.44, 10.96, 44.69], [0.67, 12.21, 42.69], [4.62, 9.79, 42.73], [3.87, 11.0, 40.72], [1.44, 10.97, 40.72], [0.67, 12.2, 38.73], [4.64, 9.77, 38.73], [3.87, 11.0, 36.73], [1.44, 10.97, 36.73], [0.7, 12.21, 34.72], [4.62, 9.72, 34.8], [3.9, 11.07, 32.91], [1.47, 11.01, 32.69], [1.05, 12.22, 30.53], [4.49, 9.91, 30.82], [3.61, 7.74, 46.21], [7.72, 5.09, 46.9], [7.07, 6.18, 44.79], [4.63, 6.16, 44.69], [3.86, 7.41, 42.69], [7.82, 5.0, 42.73], [7.07, 6.2, 40.72], [4.64, 6.18, 40.72], [3.87, 7.4, 38.73], [7.83, 4.98, 38.73], [7.07, 6.2, 36.73], [4.64, 6.18, 36.73], [3.87, 7.37, 34.67], [7.77, 4.98, 34.71], [6.92, 6.19, 32.71], [4.48, 6.28, 32.48], [3.37, 7.62, 30.43], [7.78, 4.93, 30.79], [3.61, 0.55, 46.21], [7.72, 12.28, 46.9], [7.07, 13.38, 44.79], [4.63, 13.35, 44.69], [3.86, 0.22, 42.69], [7.82, 12.19, 42.73], [7.07, 13.39, 40.72], [4.64, 13.37, 40.72], [3.87, 0.21, 38.73], [7.83, 12.17, 38.73], [7.07, 13.39, 36.73], [4.64, 13.37, 36.73], [3.93, 0.17, 34.66], [7.88, 12.16, 34.8], [7.14, 13.33, 32.79], [4.71, 13.36, 32.68], [2.78, 1.83, 29.62], [7.99, 12.19, 30.75]], "largest_force_eV_per_A": 0.035}, "notes_on_the_results": {"warnings": ["The joined cell has rearranged, moving an atom of Sr in Sr₄P₂O by 1.9 Å and an atom of Al in AlAs by 2.3 Å, and another search could end elsewhere.", "The crystals have begun to react or mix, and the values include that. These atoms have lost at least half of their shortest bonds to their own crystal, and are bonded to the other: 1 Sr of Sr₄P₂O (from O to As)."]}, "run_times": ["structure search with the learned potential PET-MAD and D3 (234 atoms): 501 s on 16 vCPUs (AMD EPYC).", "r²SCAN+rVV10 potentials and edges of a bulk crystal in our DFT code, 2 runs (2 to 7 atoms): 4 to 6 s each on 16 vCPUs (AMD EPYC).", "HSE06 band edges of a bulk crystal in our DFT code, 2 runs (2 to 7 atoms): 6 to 9 s each on 16 vCPUs (AMD EPYC).", "r²SCAN+rVV10 relaxation of a slab in our DFT code, 3 runs (108 to 234 atoms): 59 to 921 s each on 16 vCPUs (AMD EPYC, Intel Xeon).", "r²SCAN+rVV10 single point of a slab in our DFT code, 3 runs (108 to 234 atoms): 73 to 228 s each on 16 vCPUs (AMD EPYC, Intel Xeon)."]}